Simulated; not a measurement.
{"series": "The 180° wall on (10-10), the zigzag inversion boundary IDB*, in ZnO, with a vacancy of O, with a charge of +2, at (0.667, 0.333, 0) of the non-polar parent's cell", "what_changes": "the cell's width", "about": "These values are gathered from the members' own records, and the series may have further members that aren't given here. A pair of members is compared in the methods that have both. The methods disagree on it if two put it in opposite orders, each by more than any stated margin, and it's otherwise too close to tell if one is within that margin. Signs are counted likewise. A percentage is null where the mean size is within the margin. Agreement between methods doesn't show that they're right.", "quantities": [{"quantity": "the defect's binding energy to the wall, in eV", "methods_and_checks": ["Plane-wave PAW DFT at 0 K in the DFT code. The structures are r²SCAN+rVV10's, and the other methods are single points on those, scaled to their own lattices. No measured binding energy was found. In cells of 1.5 to 2.25 times the area, those of 54 cases in wurtzites changed on average by 7% of their mean size (one more took another form), three in PbTiO₃ by 27% and nine in HfO₂ by 23%."], "members": [{"member": "one defect to 101 Å²", "r²SCAN+rVV10": 0.277, "r²SCAN": 0.262, "PBEsol": 0.252, "LDA": 0.277, "HSE06": 0.247}, {"member": "one defect to 201 Å²", "r²SCAN+rVV10": 0.29, "r²SCAN": 0.27, "PBEsol": 0.257, "LDA": 0.287, "HSE06": 0.251}], "agreement": {"margin": 0.02, "all methods": {"on_each_member's_sign": {"agree": 2, "disagree": 0}, "on_each_pair's_order": {"agree": 0, "disagree": 0, "too_close_to_tell": 1}}, "r²SCAN against r²SCAN+rVV10": {"on_each_member's_sign": {"agree": 2, "disagree": 0}, "on_each_pair's_order": {"agree": 0, "disagree": 0, "too_close_to_tell": 1}, "mean_difference": -0.0175, "mean_absolute_difference_as_percent_of_the_mean_size": 6.2, "mean_absolute_difference_in_changes_between_members_as_percent_of_their_mean_size": null}, "PBEsol against r²SCAN+rVV10": {"on_each_member's_sign": {"agree": 2, "disagree": 0}, "on_each_pair's_order": {"agree": 0, "disagree": 0, "too_close_to_tell": 1}, "mean_difference": -0.029, "mean_absolute_difference_as_percent_of_the_mean_size": 10.2, "mean_absolute_difference_in_changes_between_members_as_percent_of_their_mean_size": null}, "LDA against r²SCAN+rVV10": {"on_each_member's_sign": {"agree": 2, "disagree": 0}, "on_each_pair's_order": {"agree": 0, "disagree": 0, "too_close_to_tell": 1}, "mean_difference": -0.0015, "mean_absolute_difference_as_percent_of_the_mean_size": 0.5, "mean_absolute_difference_in_changes_between_members_as_percent_of_their_mean_size": null}, "HSE06 against r²SCAN+rVV10": {"on_each_member's_sign": {"agree": 2, "disagree": 0}, "on_each_pair's_order": {"agree": 0, "disagree": 0, "too_close_to_tell": 1}, "mean_difference": -0.0345, "mean_absolute_difference_as_percent_of_the_mean_size": 12.2, "mean_absolute_difference_in_changes_between_members_as_percent_of_their_mean_size": null}}}, {"quantity": "the barrier of the step through the defect, as the mean of its two directions, less the clean wall's, in eV", "methods_and_checks": ["Plane-wave PAW DFT at 0 K in the DFT code. The structures are r²SCAN+rVV10's, and the other methods are single points on those, scaled to their own lattices. These barriers are for a periodic cell, and none has been checked against a measurement. In AlN eight defects' effects on one changed by 100% of their mean size, on average, in a cell of twice the area. The wall was held flat, so that all the rows of atoms in one plane reverse together. A wall that moves row by row meets lower barriers."], "members": [{"member": "one defect to 101 Å²", "r²SCAN+rVV10": -0.402, "r²SCAN": -0.373, "PBEsol": -0.395, "LDA": -0.441, "HSE06": -0.324}, {"member": "one defect to 201 Å²", "r²SCAN+rVV10": -0.596, "r²SCAN": -0.578, "PBEsol": -0.581, "LDA": -0.629, "HSE06": -0.566}], "agreement": {"margin": 0.02, "all methods": {"on_each_member's_sign": {"agree": 2, "disagree": 0}, "on_each_pair's_order": {"agree": 1, "disagree": 0}}, "r²SCAN against r²SCAN+rVV10": {"on_each_member's_sign": {"agree": 2, "disagree": 0}, "on_each_pair's_order": {"agree": 1, "disagree": 0}, "mean_difference": 0.0235, "mean_absolute_difference_as_percent_of_the_mean_size": 4.7, "mean_absolute_difference_in_changes_between_members_as_percent_of_their_mean_size": 5.7}, "PBEsol against r²SCAN+rVV10": {"on_each_member's_sign": {"agree": 2, "disagree": 0}, "on_each_pair's_order": {"agree": 1, "disagree": 0}, "mean_difference": 0.011, "mean_absolute_difference_as_percent_of_the_mean_size": 2.2, "mean_absolute_difference_in_changes_between_members_as_percent_of_their_mean_size": 4.1}, "LDA against r²SCAN+rVV10": {"on_each_member's_sign": {"agree": 2, "disagree": 0}, "on_each_pair's_order": {"agree": 1, "disagree": 0}, "mean_difference": -0.036, "mean_absolute_difference_as_percent_of_the_mean_size": 7.2, "mean_absolute_difference_in_changes_between_members_as_percent_of_their_mean_size": 3.1}, "HSE06 against r²SCAN+rVV10": {"on_each_member's_sign": {"agree": 2, "disagree": 0}, "on_each_pair's_order": {"agree": 1, "disagree": 0}, "mean_difference": 0.054, "mean_absolute_difference_as_percent_of_the_mean_size": 10.8, "mean_absolute_difference_in_changes_between_members_as_percent_of_their_mean_size": 24.7}}}, {"quantity": "the highest climb to pass the defect, in the harder direction, less the clean wall's barrier, in eV", "methods_and_checks": ["Plane-wave PAW DFT at 0 K in the DFT code. The structures are r²SCAN+rVV10's, and the other methods are single points on those, scaled to their own lattices. These barriers are for a periodic cell, and none has been checked against a measurement. In AlN eight defects' effects on one changed by 100% of their mean size, on average, in a cell of twice the area. The wall was held flat, so that all the rows of atoms in one plane reverse together. A wall that moves row by row meets lower barriers."], "members": [{"member": "one defect to 101 Å²", "r²SCAN+rVV10": 0.389, "r²SCAN": 0.373, "PBEsol": 0.343, "LDA": 0.379, "HSE06": 0.377}, {"member": "one defect to 201 Å²", "r²SCAN+rVV10": 0.295, "r²SCAN": 0.281, "PBEsol": 0.261, "LDA": 0.295, "HSE06": 0.278}], "agreement": {"margin": 0.02, "all methods": {"on_each_member's_sign": {"agree": 2, "disagree": 0}, "on_each_pair's_order": {"agree": 1, "disagree": 0}}, "r²SCAN against r²SCAN+rVV10": {"on_each_member's_sign": {"agree": 2, "disagree": 0}, "on_each_pair's_order": {"agree": 1, "disagree": 0}, "mean_difference": -0.015, "mean_absolute_difference_as_percent_of_the_mean_size": 4.4, "mean_absolute_difference_in_changes_between_members_as_percent_of_their_mean_size": 2.1}, "PBEsol against r²SCAN+rVV10": {"on_each_member's_sign": {"agree": 2, "disagree": 0}, "on_each_pair's_order": {"agree": 1, "disagree": 0}, "mean_difference": -0.04, "mean_absolute_difference_as_percent_of_the_mean_size": 11.7, "mean_absolute_difference_in_changes_between_members_as_percent_of_their_mean_size": 12.8}, "LDA against r²SCAN+rVV10": {"on_each_member's_sign": {"agree": 2, "disagree": 0}, "on_each_pair's_order": {"agree": 1, "disagree": 0}, "mean_difference": -0.005, "mean_absolute_difference_as_percent_of_the_mean_size": 1.5, "mean_absolute_difference_in_changes_between_members_as_percent_of_their_mean_size": 10.6}, "HSE06 against r²SCAN+rVV10": {"on_each_member's_sign": {"agree": 2, "disagree": 0}, "on_each_pair's_order": {"agree": 1, "disagree": 0}, "mean_difference": -0.0145, "mean_absolute_difference_as_percent_of_the_mean_size": 4.2, "mean_absolute_difference_in_changes_between_members_as_percent_of_their_mean_size": 5.3}}}]}